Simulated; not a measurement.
{"material": "Fm-3m SrF₂(111) on P-3m1 CaO₂H₂(0001)", "family": "junctions of semiconductors and insulators", "design": {"substrate": "CaO2H2", "film": "SrF2", "fit": 1}, "method": "One abrupt interface between two stoichiometric slabs in vacuum, at 0 K, with the film strained to the substrate. Indices are on the axes of each space group's standard setting. Each crystal was relaxed beforehand in r²SCAN+rVV10 in VASP. The learned potential PET-MAD ranked its faces and endings, and with D3 chose the arrangement, and but for magnetic metals and some other magnets set the film's thinning and inner displacements and each slab's far face, which DFT holds as they are. r²SCAN+rVV10 in our DFT code (PAW, 480 eV, dipole correction) relaxed up to 6 Å on each side of the interface, and the same atoms of each slab alone, for up to three pairs of endings. The values are those of the pair with the highest work of separation less the cost of its two cuts, which is the potential's less what the bare slabs gain in DFT. Band edges are those of the unstrained bulk crystals in HSE06, plus any spin–orbit shift from r²SCAN in VASP, lined up by the atoms' potentials in each slab's middle, and followed to the interface along any field there.", "check_against_measurements": {"summary": "The valence offsets were compared with published measurements on 103 pairs, whatever face was measured, and the conduction offsets on 40, many of them derived from measured gaps. They were 0.91 and 0.93 eV off (root mean square). Half of the valence offsets were within 0.38 eV, but 19 missed by over 1 eV, and the worst by 3.9 eV. Sorted afterwards, those with a face that is said to be made neutral by a partly filled plane, or with a warning of a field, did no better than predicting no change, and those with a gap of over 6 eV were about 1.2 eV off. The work and the dipole are unchecked. About a fifth of the library was added after this comparison: most of its magnets, ordered alloys and semimetals, every crystal of over 24 atoms, and those with Pr, Nd or a noble gas.", "properties": {"valence offset": {"bar": "missed, with a mean error in a change of 0.92 eV, against a bar of 0.35 and 1.76 for predicting no change", "least_change_taken_as_resolved": "0.95 eV"}, "conduction offset": {"bar": "missed, with a mean error in a change of 0.70 eV, against a bar of 0.35 and 1.42 for predicting no change", "least_change_taken_as_resolved": "0.95 eV"}}}, "known_limit": "Our DFT code often warns that a k-mesh, which is shifted off Γ, lacks the crystal's symmetry. For 107 bulk crystals with that warning, the HSE06 gaps were within 0.1 eV of VASP's. Its effect on the slabs is untested.", "warnings": ["Nothing tests how far the two crystals would react in time, or whether this interface could be grown. Other faces, endings or oxygen contents can give very different values."], "substrate": {"formula": "CaO2H2", "space_group": "P-3m1", "lattice_lengths_A": [3.573, 3.573, 4.729], "face": "(0001)", "cells_in_the_ending": 1, "outer_planes_before_relaxing": "H, O at 1.0 Å, Ca at 2.1 Å", "on_the_relaxed_bare_face": "each element's outermost atom lies at a depth of 0.0 Å for H, 1.0 Å for O and 2.1 Å for Ca", "hse06_gap_eV": 6.14, "r2scan_rvv10_gap_without_spin_orbit_coupling_eV": 4.93, "spin_orbit_coupling_included": false, "bare_ionisation_energy_eV": 5.85, "bare_electron_affinity_eV": -0.29}, "film": {"formula": "SrF2", "space_group": "Fm-3m", "lattice_lengths_A": [5.774, 5.774, 5.774], "face": "(111)", "cells_in_the_ending": 1, "outer_planes_before_relaxing": "F, Sr at 0.8 Å, F at 1.7 Å", "on_the_relaxed_bare_face": "each element's outermost atom lies at a depth of 0.0 Å for F and 0.8 Å for Sr", "note": "The lattice lengths are the unstrained crystal's, and the bare levels the strained film's.", "hse06_gap_eV": 9.07, "r2scan_rvv10_gap_without_spin_orbit_coupling_eV": 7.5, "spin_orbit_coupling_included": true, "bare_ionisation_energy_eV": 9.39, "bare_electron_affinity_eV": 0.32}, "fit": "3 cells of SrF₂(111) on 4 of CaO₂H₂(0001), with [11-2] along [11-20], in 44.2 Å² and 134 atoms; the film is strained by +1.0% and +1.0% in the plane and −0.8% along its normal", "values": {"valence_offset_eV": -2.33, "conduction_offset_eV": 0.6, "work_of_separation_J_per_m2": 0.43, "shortest_distance_across_A": 1.68, "interface_dipole_eV": 1.21, "alignment": "straddling (type I), with the lower conduction edge in CaO₂H₂ and the higher valence edge in CaO₂H₂"}, "standard_errors": {}, "definitions": {"valence_offset_eV": "The film's valence edge less the substrate's.", "conduction_offset_eV": "The film's conduction edge less the substrate's.", "work_of_separation_J_per_m2": "The energy to part the interface into two relaxed slabs, with the film still strained.", "shortest_distance_across_A": "The shortest distance between an atom of the substrate and one of the film.", "interface_dipole_eV": "How far joining raises the film's levels against the substrate's, from where a common vacuum level puts them."}, "search": ["the learned potential PET-MAD, with D3's dispersion, relaxed 32 placings, and has a work of separation of 0.46 J/m² for this one", "CaO₂H₂ ends, before relaxing and in one cell of its face, in H, O at 1.0 Å, Ca at 2.1 Å", "SrF₂ ends, before relaxing and in one cell of its face, in F, Sr at 0.8 Å, F at 1.7 Å"], "other_endings": [], "bonding": "shortest distance across 1.68 Å (F–H, the film's atom first); contacts within 1.17 times their covalent radii and 0.7 Å of both atoms' shortest: none", "structure": {"cell_A": [[7.145, 0.0, 0.0], [-3.573, 6.188, 0.0], [0.0, 0.0, 51.2]], "symbols": "H O Ca O H H O Ca O H H O Ca O H H O Ca O H H O Ca O H H O Ca O H H O Ca O H H O Ca O H H O Ca O H H O Ca O H H O Ca O H H O Ca O H H O Ca O H H O Ca O H H O Ca O H H O Ca O H F Sr F F Sr F F Sr F F Sr F F Sr F F Sr F F Sr F F Sr F F Sr F F Sr F F Sr F F Sr F F Sr F F Sr F F Sr F F Sr F F Sr F F Sr F", "substrate_atoms": 80, "positions_from_the_learned_potential_A": [[1.79, 1.02, 6.69], [1.79, 1.02, 7.65], [-3.57, 6.18, 8.78], [0.01, 2.05, 9.93], [0.0, 2.05, 10.89], [1.78, 1.03, 11.47], [1.79, 1.03, 12.44], [0.0, 0.0, 13.58], [-0.0, 2.06, 14.73], [-0.0, 2.06, 15.7], [1.79, 1.03, 16.2], [1.79, 1.03, 17.16], [0.0, 0.0, 18.31], [-0.0, 2.06, 19.46], [-0.01, 2.05, 20.42], [1.78, 1.03, 20.99], [1.78, 1.04, 21.95], [0.01, 0.01, 23.12], [-0.06, 1.99, 24.28], [0.2, 2.48, 25.08], [0.01, 4.11, 6.69], [0.0, 4.12, 7.65], [-1.78, 3.09, 8.78], [-1.78, 5.15, 9.93], [-1.79, 5.15, 10.89], [-0.0, 4.12, 11.47], [-0.0, 4.13, 12.44], [-1.79, 3.09, 13.58], [-1.79, 5.16, 14.73], [-1.79, 5.16, 15.7], [-0.0, 4.13, 16.2], [-0.0, 4.13, 17.16], [-1.79, 3.09, 18.31], [-1.79, 5.16, 19.46], [-1.78, 5.15, 20.42], [0.0, 4.13, 21.01], [-0.0, 4.15, 21.97], [-1.79, 3.1, 23.12], [-1.69, 5.15, 24.28], [-2.25, 5.13, 25.08], [5.37, 1.02, 6.69], [5.36, 1.02, 7.65], [0.01, 6.18, 8.78], [3.58, 2.05, 9.93], [3.57, 2.05, 10.89], [5.36, 1.03, 11.47], [5.36, 1.03, 12.44], [3.57, -0.0, 13.58], [3.57, 2.06, 14.73], [3.57, 2.06, 15.7], [5.36, 1.03, 16.2], [5.36, 1.03, 17.16], [3.57, -0.0, 18.31], [3.57, 2.06, 19.46], [3.56, 2.07, 20.42], [5.35, 1.03, 21.01], [5.37, 1.03, 21.97], [3.56, 0.02, 23.12], [3.53, 2.16, 24.28], [3.82, 1.69, 25.08], [3.58, 4.11, 6.69], [3.58, 4.12, 7.65], [1.79, 3.09, 8.78], [1.79, 5.15, 9.93], [1.79, 5.15, 10.89], [3.57, 4.12, 11.47], [3.57, 4.13, 12.44], [1.79, 3.09, 13.58], [1.79, 5.16, 14.73], [1.79, 5.16, 15.7], [3.57, 4.13, 16.2], [3.57, 4.13, 17.16], [1.79, 3.09, 18.31], [1.79, 5.16, 19.46], [1.78, 5.15, 20.43], [3.56, 4.14, 21.01], [3.56, 4.13, 21.97], [1.78, 3.09, 23.12], [1.78, 5.17, 24.23], [1.77, 5.16, 25.18], [2.97, 3.1, 44.51], [0.59, 3.1, 43.72], [1.78, 1.04, 42.9], [0.59, 3.11, 41.25], [1.78, 1.04, 40.43], [2.97, 3.11, 39.61], [1.78, 1.04, 37.94], [2.97, 3.11, 37.12], [0.59, 3.11, 36.31], [2.97, 3.11, 34.63], [0.59, 3.11, 33.82], [1.78, 1.04, 33.0], [0.59, 3.11, 31.32], [1.78, 1.04, 30.53], [2.97, 3.1, 29.69], [1.78, 1.04, 28.03], [2.98, 3.1, 27.24], [0.63, 3.17, 26.52], [-0.6, 5.17, 44.51], [4.16, 5.17, 43.72], [-1.79, 3.1, 42.9], [4.16, 5.17, 41.25], [5.35, 3.11, 40.43], [-0.6, 5.17, 39.61], [5.35, 3.11, 37.94], [-0.6, 5.17, 37.12], [4.16, 5.17, 36.31], [-0.6, 5.17, 34.63], [4.16, 5.17, 33.82], [5.35, 3.11, 33.0], [4.16, 5.17, 31.32], [5.35, 3.1, 30.53], [-0.61, 5.17, 29.69], [5.35, 3.11, 28.03], [-0.62, 5.17, 27.24], [4.09, 5.18, 26.52], [6.54, 1.04, 44.51], [4.16, 1.04, 43.72], [1.78, 5.17, 42.9], [4.16, 1.04, 41.25], [1.78, 5.17, 40.43], [6.54, 1.04, 39.61], [1.78, 5.17, 37.94], [6.54, 1.04, 37.12], [4.16, 1.04, 36.31], [6.54, 1.04, 34.63], [4.16, 1.04, 33.82], [1.78, 5.17, 33.0], [4.16, 1.04, 31.32], [1.78, 5.17, 30.52], [-0.6, 1.05, 29.68], [1.78, 5.17, 28.04], [-0.6, 1.06, 27.23], [4.19, 0.98, 26.52]], "relaxed_positions_A": [[1.79, 1.02, 6.69], [1.79, 1.02, 7.65], [-3.57, 6.18, 8.78], [0.01, 2.05, 9.93], [0.0, 2.05, 10.89], [1.78, 1.03, 11.47], [1.79, 1.03, 12.44], [0.0, 0.0, 13.58], [0.0, 2.06, 14.73], [0.0, 2.06, 15.7], [1.79, 1.03, 16.2], [1.79, 1.03, 17.16], [0.0, 0.0, 18.31], [0.0, 2.06, 19.46], [-0.01, 2.05, 20.43], [1.78, 1.03, 20.98], [1.78, 1.04, 21.94], [0.01, 0.0, 23.09], [-0.07, 1.99, 24.27], [0.2, 2.5, 25.05], [0.01, 4.11, 6.69], [0.0, 4.12, 7.65], [-1.78, 3.09, 8.78], [-1.78, 5.15, 9.93], [-1.79, 5.15, 10.89], [-0.0, 4.12, 11.47], [0.0, 4.13, 12.44], [-1.79, 3.09, 13.58], [-1.79, 5.16, 14.73], [-1.79, 5.16, 15.7], [0.0, 4.13, 16.2], [0.0, 4.13, 17.16], [-1.79, 3.09, 18.31], [-1.79, 5.16, 19.46], [-1.78, 5.16, 20.43], [0.01, 4.13, 20.99], [-0.0, 4.15, 21.96], [-1.79, 3.1, 23.09], [-1.69, 5.15, 24.27], [-2.26, 5.12, 25.05], [5.37, 1.02, 6.69], [5.36, 1.02, 7.65], [0.01, 6.18, 8.78], [3.58, 2.05, 9.93], [3.57, 2.05, 10.89], [5.36, 1.03, 11.47], [5.36, 1.03, 12.44], [3.57, 0.0, 13.58], [3.57, 2.06, 14.73], [3.57, 2.06, 15.7], [5.36, 1.03, 16.2], [5.36, 1.03, 17.16], [3.57, 0.0, 18.31], [3.57, 2.06, 19.46], [3.57, 2.07, 20.43], [5.35, 1.03, 20.99], [5.37, 1.03, 21.96], [3.56, 0.02, 23.09], [3.53, 2.16, 24.27], [3.84, 1.68, 25.05], [3.58, 4.11, 6.69], [3.58, 4.12, 7.65], [1.79, 3.09, 8.78], [1.79, 5.15, 9.93], [1.79, 5.15, 10.89], [3.57, 4.12, 11.47], [3.57, 4.13, 12.44], [1.79, 3.09, 13.58], [1.79, 5.16, 14.73], [1.79, 5.16, 15.7], [3.57, 4.13, 16.2], [3.57, 4.13, 17.16], [1.79, 3.09, 18.31], [1.79, 5.16, 19.46], [1.79, 5.16, 20.43], [3.56, 4.14, 20.99], [3.56, 4.12, 21.96], [1.78, 3.09, 23.09], [1.78, 5.16, 24.23], [1.78, 5.16, 25.19], [2.97, 3.1, 44.47], [0.59, 3.1, 43.68], [1.78, 1.04, 42.86], [0.59, 3.1, 41.21], [1.78, 1.04, 40.39], [2.97, 3.11, 39.57], [1.78, 1.04, 37.89], [2.97, 3.11, 37.08], [0.59, 3.11, 36.27], [2.97, 3.1, 34.59], [0.59, 3.11, 33.78], [1.78, 1.04, 32.96], [0.59, 3.1, 31.28], [1.78, 1.04, 30.47], [2.97, 3.1, 29.66], [1.78, 1.04, 28.01], [2.98, 3.09, 27.19], [0.63, 3.17, 26.53], [-0.6, 5.17, 44.47], [4.16, 5.16, 43.68], [-1.79, 3.1, 42.86], [4.16, 5.17, 41.21], [5.35, 3.11, 40.39], [-0.6, 5.17, 39.57], [5.35, 3.1, 37.89], [-0.6, 5.17, 37.08], [4.16, 5.17, 36.27], [-0.6, 5.17, 34.59], [4.16, 5.17, 33.78], [5.35, 3.11, 32.96], [4.16, 5.17, 31.28], [5.35, 3.1, 30.47], [-0.61, 5.17, 29.66], [5.35, 3.1, 28.0], [-0.62, 5.17, 27.19], [4.09, 5.17, 26.53], [6.54, 1.04, 44.47], [4.16, 1.04, 43.68], [1.78, 5.17, 42.86], [4.16, 1.04, 41.21], [1.78, 5.17, 40.39], [6.54, 1.04, 39.57], [1.78, 5.17, 37.89], [6.54, 1.04, 37.08], [4.16, 1.04, 36.27], [6.54, 1.04, 34.59], [4.16, 1.04, 33.78], [1.78, 5.17, 32.96], [4.16, 1.04, 31.28], [1.78, 5.17, 30.47], [-0.6, 1.05, 29.66], [1.78, 5.17, 28.01], [-0.59, 1.06, 27.19], [4.2, 0.98, 26.53]], "largest_force_eV_per_A": 0.061}, "run_times": ["structure search with the learned potential PET-MAD and D3 (134 atoms): 234 s on 16 vCPUs (Intel Xeon).", "r²SCAN+rVV10 potentials and edges of a bulk crystal in our DFT code, 2 runs (3 to 5 atoms): 5 to 8 s each on 16 vCPUs (AMD EPYC, Intel Xeon).", "HSE06 band edges of a bulk crystal in our DFT code, 2 runs (3 to 5 atoms): 4 to 9 s each on 16 vCPUs (AMD EPYC, Intel Xeon).", "r²SCAN+rVV10 relaxation of a slab in our DFT code, 3 runs (54 to 134 atoms): 59 to 397 s each on 16 vCPUs (AMD EPYC, Intel Xeon).", "r²SCAN+rVV10 single point of a slab in our DFT code, 3 runs (54 to 134 atoms): 24 to 166 s each on 16 vCPUs (AMD EPYC, Intel Xeon)."]}